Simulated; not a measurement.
{"formula": "CmH2Cl", "space_group": "P-3m1", "property": "magnetic ground state among collinear orders", "method": {"name": "r²SCAN+rVV10", "program": "dft", "known_error": "On compounds of Ce, Yb and the actinides in our tests, it told rightly whether a magnet has a net moment or is an antiferromagnet in 29 of 41, and gave moments to 30 of 43 that have no magnetic order."}, "notes": ["The moments are spins alone, and a site's is that within a sphere whose radius is about 0.4 of its atom's shortest bond.", "The values with spin–orbit coupling rest on a further run, with no atom moved and the spins started along c. All the others leave it out.", "Nearly all the compounds of Cm from which the hull is built are copies of like elements' compounds, so a missing competing phase is likelier than usual.", "The gap in r²SCAN+rVV10 is typically 20 to 30% too narrow, by our tests."], "caution": "Some of these results are doubtful; see the notes after them.", "values": {"magnetic_order": "antiferromagnetic", "kind_of_order_is_decided_in_this_method": true, "net_moment_μB_per_formula_unit": 0.0, "site_moments_μB": {"Cm": [6.22, -6.22]}, "with_spin_orbit": {"sizes_of_spin_moments_μB": {"Cm": 6.03}}, "without_it_on_the_same_k_points": {"sizes_of_spin_moments_μB": {"Cm": 6.22}}, "list_of_orders": [{"order": "the ground state's order (spins opposed in 2/3 of the Cm–Cm pairs at 3.80 Å, 1/3 at 3.96 Å, all at 5.48 Å and 2/3 at 6.90 Å)", "energy_meV_per_magnetic_atom": -5.5}, {"order": "spins opposed in 2/3 of the Cm–Cm pairs at 3.80 Å, 2/3 at 3.96 Å, none at 5.48 Å and 1/3 at 6.90 Å", "energy_meV_per_magnetic_atom": -4.7}, {"order": "spins opposed in 2/3 of the Cm–Cm pairs at 3.80 Å, 1/3 at 3.96 Å, all at 5.48 Å and 1/3 at 6.90 Å", "energy_meV_per_magnetic_atom": -4.6}, {"order": "spins opposed in 2/3 of the Cm–Cm pairs at 3.80 Å, 1/3 at 3.96 Å, 2/3 at 5.48 Å and 1/3 at 6.90 Å", "energy_meV_per_magnetic_atom": -4.0}, {"order": "parallel spins", "energy_meV_per_magnetic_atom": 0}]}, "structure": {"cell": {"a": 3.795, "c": 9.836}, "sites": [["Cm", "2d", "1/3", "2/3", 0.1675], ["H", "2c", 0, 0, 0.1434], ["H", "2d", "1/3", "2/3", 0.9377], ["Cl", "2d", "1/3", "2/3", 0.65]], "relaxed_in": "r²SCAN+rVV10", "starting_structure": "a guess, made by putting other elements into another crystal's structure, with its cell estimated from like compounds, by learned potentials and a fit to DFT's volumes"}, "ground_state": {"method": "r²SCAN+rVV10", "program": "dft", "energy_above_hull_meV_per_atom": 0}, "notes_on_the_results": {"notes": ["By their coarse meshes of k-points, the list's energies can be several meV off.", "Spins are opposed in 2/3 of the Cm–Cm pairs at 3.80 Å and in 1/3 at 3.96 Å. The spins form alternating (101) layers, 3.1 Å apart.", "This is the lowest state found from nine collinear starts. The list's distances and energies, per Cm, are from rougher runs with fewer k-points, on the structure relaxed from parallel spins. With the two compared states relaxed and with the full k-points, this state lies 4.7 meV per Cm below parallel spins. The list leaves out further states, from −3.8 up."]}}